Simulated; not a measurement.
{"property": "nucleation of a metal on a surface: a small cluster, flat against heaped", "metal": "Pd", "atoms": 5, "substrate": "monolayer 1T-PtSe₂", "series": ["Pd clusters on monolayer 1T-PtSe₂, by the number of atoms", "Clusters of 5 atoms on monolayer 1T-PtSe₂, by the metal", "Clusters of 5 Pd atoms, by the substrate"], "slab": "It's one free-standing layer. Its cell has 48 atoms.", "method": "Plane-wave PAW DFT in our DFT code, with a dipole correction, a 2×2 k-mesh and 0.03 eV of Gaussian smearing, from which the energies are extrapolated to none. r²SCAN+rVV10 (cutoff 570 eV) chose the structures. PBEsol (420 eV) and rev-vdW-DF2 (420 eV) relaxed those again wherever they give a value, with no wider search. Each of these has its own lattice constant. In our DFT code each final energy had a search for lower electronic states with collinear spins, which doesn't try every magnetic order. There is no spin–orbit, zero-point or thermal term, and no vibrations were calculated. The free atom is in each method's lowest state, which needn't be the real atom's.", "search": "The learned potentials PET-MAD-S v1.6.0 and PET-OMat-S v1.0.0 (with D3) and a third one relaxed 470 random, grown and altered starts, and any that split or came within 4.3 Å of its periodic image was dropped. r²SCAN+rVV10 at 450 eV on a 1×1 k-mesh shifted off Γ began to relax 25 of their low structures, and went on with 9, of which 5 had the full settings. A potential also chose some of the relaxations' steps, but every structure here ends on DFT's own forces (at most 0.06 eV/Å, or 0.08 in the other relaxed methods).", "definitions": "A cluster is heaped if an atom sits on top of others, or stands over 1.2 Å above one and clearly further from the slab, so an upright one counts. Any other is called flat, and can be tilted, puckered or even three-dimensional. Either may be a saddle. One under which a bond of the slab has parted counts apart, as reacted. Reactions, alloying and defects weren't searched for. But for their difference, the energies are of the lower of flat and heaped, and a positive binding is a gain.", "known_errors": "This method missed our own marks against measurements. In r²SCAN+rVV10, dimers' binding on metals had a median error of 47% (0.09 eV; always guessing the measured median gives 34%), too strong in 6 of 14, with the right sign in 10 of 11 changes over 0.1 eV. Lone atoms' binding, nearly all on metals, had a median error of 26% (0.53 eV; always guessing the measured median gives 15%), too strong in 21 of 26, with the right sign in 48 of 62 changes over 0.1 eV. Whether the flat cluster of six is the lower gave the observed wetting in 50 of 59 pairs, and wrongly said 'wets' in 9 and 'does not wet' in 0, while guessing that metals alone are wetted gets 50. No nitride, silica or passivated face was among these. A search of twice the effort from another seed, on 25 random pairs of this sort, ended over 0.1 eV lower for 8 of 129 structures and as much higher for 1 (by at most 1.2 eV, or 11% of that one's binding against free atoms). It found 6 forms that the first hadn't, and missed 3. With a denser mesh (and a metal one layer thicker) or a wider sheet, the binding per atom of 12 clusters of four against free atoms moved by at most 0.09 eV (2%). Heaped less flat moved by at most 0.11 eV (10% of its mean size), but for one case whose new search missed the lowest heap, by 2.0 eV.", "doubts": ["Bulk Pd is magnetic in r²SCAN+rVV10, which the real metal isn't.", "Some of these results are doubtful; see the notes after them."], "energies_eV": {"heaped less flat, for the whole cluster (positive if flat is lower)": {"r²SCAN+rVV10": 0.11, "PBEsol": 0.13, "rev-vdW-DF2": 0.07}, "binding per atom, against lone adatoms": {"r²SCAN+rVV10": 0.35, "PBEsol": 0.34, "rev-vdW-DF2": 0.31}, "binding of the last atom, against a lone adatom": {"r²SCAN+rVV10": 0.51, "PBEsol": 0.48, "rev-vdW-DF2": 0.45}, "energy per atom over the bulk metal": {"r²SCAN+rVV10": 1.37, "PBEsol": 1.26, "rev-vdW-DF2": 1.26}, "binding per atom, against free atoms": {"r²SCAN+rVV10": 3.07, "PBEsol": 3.18, "rev-vdW-DF2": 2.76}, "binding against two clusters, of 3 and 2 atoms": {"r²SCAN+rVV10": 0.8, "PBEsol": 0.79, "rev-vdW-DF2": 0.72}}, "agreement_on_the_sign": {"heaped less flat, for the whole cluster (positive if flat is lower)": "all 3 methods agree", "binding per atom, against lone adatoms": "all 3 methods agree"}, "reacted_over_the_lowest_intact_in_r²SCAN+rVV10_eV": -1.92, "structures_in_r²SCAN+rVV10": {"surface_cell_ang": [[14.74, 0.0], [7.37, 12.76]], "flat": {"shape": "planar", "raised_atoms": 0, "distances_between_neighbours_ang": [2.76, 2.76, 2.8, 2.8, 2.87, 2.92, 2.92], "each_atom's_nearest_in_the_slab_ang": ["Se 2.42, Se 2.65, Se 2.77", "Se 2.42, Se 2.66, Se 2.74", "Se 2.43, Se 2.44", "Se 2.44, Se 2.76, Se 2.76", "Se 2.43, Se 2.44"], "heights_over_the_clean_slab's_highest_atom_but_H_ang": [1.45, 1.44, 1.56, 1.51, 1.56], "largest_move_of_a_slab_atom_but_H_ang": 0.29, "bader_charge_e": 0.25, "atoms'_Hirshfeld_moments_muB": [0.0, 0.0, 0.0, 0.0, 0.0], "moment_of_the_cell_muB": 0.0, "highest_filled_and_lowest_empty_level_on_the_mesh_from_the_vacuum_eV": [-5.04, -4.56], "binding_within_the_cluster_lifted_off_and_frozen_eV": 7.45, "binding_of_that_frozen_cluster_to_the_slab_eV": 7.87, "distance_to_its_periodic_image_ang": 9.2, "atoms_from_its_middle_ang": ["Pd 0.58 1.99 -0.06", "Pd 2.01 -0.50 -0.07", "Pd -2.22 1.91 0.06", "Pd -0.91 -0.52 0.01", "Pd 0.53 -2.87 0.06"], "nearest_slab_atoms_ang": ["Se 0.52 0.31 -1.80", "Se -1.24 3.47 -1.53", "Se 2.38 -2.79 -1.52", "Se -1.34 -2.78 -1.51", "Se -3.08 0.25 -1.51", "Se 2.28 3.43 -1.50", "Se 4.11 0.27 -1.50", "Pt 2.39 -0.77 -3.04", "Pt 0.52 2.47 -3.04", "Pt 0.51 -3.94 -2.84", "Pt -1.35 -0.78 -3.04", "Pt -3.16 2.43 -2.84"]}, "heaped": {"shape": "three-dimensional", "raised_atoms": 1, "distances_between_neighbours_ang": [2.6, 2.6, 2.71, 2.74, 2.74, 2.85, 2.88, 2.88], "each_atom's_nearest_in_the_slab_ang": ["Se 2.43, Se 2.47", "Se 2.43, Se 2.46", "Se 3.48", "Se 2.40, Se 2.72, Se 2.73", "Se 2.52, Se 2.52"], "heights_over_the_clean_slab's_highest_atom_but_H_ang": [1.42, 1.42, 3.31, 1.49, 1.7], "largest_move_of_a_slab_atom_but_H_ang": 0.17, "bader_charge_e": 0.19, "atoms'_Hirshfeld_moments_muB": [0.0, 0.0, 0.0, 0.0, 0.0], "moment_of_the_cell_muB": 0.0, "highest_filled_and_lowest_empty_level_on_the_mesh_from_the_vacuum_eV": [-4.85, -4.58], "binding_within_the_cluster_lifted_off_and_frozen_eV": 9.34, "binding_of_that_frozen_cluster_to_the_slab_eV": 5.88, "distance_to_its_periodic_image_ang": 11.2, "atoms_from_its_middle_ang": ["Pd -0.96 -1.49 -0.44", "Pd 0.80 1.58 -0.45", "Pd 0.15 -0.08 1.44", "Pd 1.89 -1.09 -0.37", "Pd -1.88 1.08 -0.17"], "nearest_slab_atoms_ang": ["Se 0.39 -0.23 -2.03", "Se 2.24 2.99 -1.86", "Se -1.47 -3.44 -1.86", "Se -1.42 2.92 -1.83", "Se -3.24 -0.24 -1.83", "Se 4.02 -0.24 -1.84", "Se 2.21 -3.36 -1.84", "Pt 0.38 1.96 -3.30", "Pt -1.51 -1.32 -3.30", "Pt 2.24 -1.30 -3.31"]}, "reacted": {"shape": "three-dimensional", "distances_between_neighbours_ang": [2.59, 2.65, 2.67, 2.71, 2.73, 2.75], "each_atom's_nearest_in_the_slab_ang": ["Se 2.47, Se 2.50, Se 2.61", "Se 2.47, Se 2.55, Se 2.72", "Se 2.41, Se 2.49", "Pt 2.55, Pt 2.56, Pt 2.58", "Se 2.49, Se 2.58, Se 2.66"], "heights_over_the_clean_slab's_highest_atom_but_H_ang": [1.43, 1.55, 1.77, -0.13, 1.39], "slab_bonds_parted": {"Pt–Se": 3}, "largest_move_of_a_slab_atom_but_H_ang": 2.82, "bader_charge_e": 0.49, "atoms'_Hirshfeld_moments_muB": [0.3, 0.2, 0.3, 0.0, 0.2], "moment_of_the_cell_muB": 2.0, "highest_filled_and_lowest_empty_level_on_the_mesh_from_the_vacuum_eV": [-5.18, -5.01], "distance_to_its_periodic_image_ang": 9.5, "atoms_from_its_middle_ang": ["Pd 0.92 -1.68 0.23", "Pd -2.64 0.36 0.34", "Pd 0.06 0.88 0.57", "Pd -1.02 -0.76 -1.33", "Pd 2.69 1.20 0.19"], "nearest_slab_atoms_ang": ["Se -1.02 -1.01 1.61", "Se 2.69 -0.79 -1.29", "Se 0.79 2.34 -1.30", "Pt -2.86 -1.80 -2.76", "Se -2.82 2.31 -1.29", "Pt -1.03 1.36 -2.76", "Pt 0.84 -1.82 -2.77", "Se 4.48 2.40 -1.22", "Se 0.84 -3.83 -1.25", "Se -4.55 -0.70 -1.27", "Pt 2.66 1.36 -2.70", "Se -1.02 -2.89 -3.98"]}}, "lone_adatom": {"binding_against_the_free_atom_eV": {"r²SCAN+rVV10": 2.71, "PBEsol": 2.84, "rev-vdW-DF2": 2.46}, "in_r²SCAN+rVV10": {"each_atom's_nearest_in_the_slab_ang": ["Se 2.51, Se 2.52, Se 2.52, Pt 2.84"], "heights_over_the_clean_slab's_highest_atom_but_H_ang": [1.39], "largest_move_of_a_slab_atom_but_H_ang": 0.12, "bader_charge_e": 0.13, "atoms'_Hirshfeld_moments_muB": [0.0], "moment_of_the_cell_muB": 0.0, "highest_filled_and_lowest_empty_level_on_the_mesh_from_the_vacuum_eV": [-5.38, -4.49]}}, "free_atom's_unpaired_electrons": {"r²SCAN+rVV10": 0.0, "PBEsol": 0.0, "rev-vdW-DF2": 0.0, "HSE06+D3(BJ)": 0.0, "r²SCAN+rVV10 in VASP": 0.0}, "bulk_metal_cohesive_energy_eV": {"r²SCAN+rVV10": 4.44, "PBEsol": 4.44, "rev-vdW-DF2": 4.02}, "clean_slab_in_r²SCAN+rVV10": {"band_edges_from_the_vacuum_on_a_3x3_mesh_through_Gamma_eV": [-5.95, -4.36]}, "other_runs": "Those of the lone adatom, the clean slab and the other references are in this pair's record of two atoms, and each smaller cluster's in its own.", "notes_on_the_results": {"doubts": ["With 2, 3 and 5 Pd a reacted structure lies lower in r²SCAN+rVV10, so the intact ones that the energies use are only metastable."]}, "run_times": ["relaxations with a learned potential, and not DFT, 5 runs (53 atoms): 1 to 15 s each on one shared H100.", "search for a cluster's structures on the learned potential PET-MAD-S v1.6.0 (53 atoms): 202 s on 8 vCPUs (Intel Xeon).", "search for a cluster's structures on the learned potential PET-OMat-S v1.0.0 (53 atoms): 157 s on 8 vCPUs (Intel Xeon).", "r²SCAN+rVV10 points of a first look at a cluster, in our DFT code, 14 runs (53 atoms): 12 to 21 s each on one H100.", "r²SCAN+rVV10 points of a first look at a cluster (first steps chosen on PET-OMat-S v1.0.0, corrected to them), in our DFT code, 7 runs (53 atoms): 17 to 30 s each on one H100.", "r²SCAN+rVV10 points of a first look at a cluster (first steps chosen on PET-MAD-S v1.6.0, corrected to them), in our DFT code, 4 runs (53 atoms): 19 to 28 s each on one H100.", "r²SCAN+rVV10 points that relax a cluster (first steps chosen on PET-MAD-S v1.6.0, corrected to them), in our DFT code, 3 runs (53 atoms): 15 to 24 s each on one H100.", "r²SCAN+rVV10 points that relax a cluster (first steps chosen on PET-OMat-S v1.0.0, corrected to them), in our DFT code, 3 runs (53 atoms): 15 to 36 s each on one H100.", "r²SCAN+rVV10 points that relax a cluster, in our DFT code, 3 runs (53 atoms): 10 to 15 s each on one H100.", "r²SCAN+rVV10 points that relax a cluster, with the search for lower states (first steps chosen on PET-MAD-S v1.6.0, corrected to them), in our DFT code, 2 runs (53 atoms): 41 to 45 s each on one H100.", "r²SCAN+rVV10 points that relax a cluster, with the search for lower states, in our DFT code (53 atoms): 37 s on one H100.", "r²SCAN+rVV10 points that relax a cluster, with the search for lower states (first steps chosen on PET-OMat-S v1.0.0, corrected to them), in our DFT code, 2 runs (53 atoms): 46 to 74 s each on one H100.", "PBEsol points that relax a cluster, with the search for lower states (first steps chosen on PET-MAD-S v1.6.0, corrected to them), in our DFT code (53 atoms): 31 s on one H100.", "rev-vdW-DF2 points that relax a cluster, with the search for lower states (first steps chosen on PET-MAD-S v1.6.0, corrected to them), in our DFT code (53 atoms): 28 s on one H100.", "r²SCAN+rVV10 single points of a cluster lifted off its slab, with the search for lower states, in our DFT code, 2 runs (5 atoms): 16 s each on one H100.", "PBEsol points that relax a cluster, with the search for lower states (first steps chosen on PET-OMat-S v1.0.0, corrected to them), in our DFT code (53 atoms): 52 s on one H100.", "rev-vdW-DF2 points that relax a cluster, with the search for lower states (first steps chosen on PET-OMat-S v1.0.0, corrected to them), in our DFT code (53 atoms): 34 s on one H100."]}